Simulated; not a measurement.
{"series": "Adsorption of single atoms on a free sheet of graphene, beyond DFT", "what_changes": "the element", "about": "These values are gathered from the members' own records, and the series may have further members that aren't given here. A pair of members is compared in the methods that have both. The methods disagree on it if two put it in opposite orders, each by more than any stated margin, and it's otherwise too close to tell if one is within that margin. Signs are counted likewise. A percentage is null where the mean size is within the margin. Agreement between methods doesn't show that they're right.", "quantities": [{"quantity": "adsorption energy, in eV", "methods_and_checks": ["Plane-wave PAW DFT, with one adsorbate in a periodic slab's cell. A learned potential proposed the poses, r²SCAN+rVV10 relaxed the best, and the other functionals took its lowest structure, which they relaxed again on metals and left as it was elsewhere, so another form may be lower in them. Each value is for the lowest structure found in which the adsorbate stays whole, counted from the clean slab and the free adsorbate, and is negative for binding. A member that reacted in every start, or in effect in its lowest structure, is missing. Reactions weren't searched for and no barrier was calculated, so a member with no remark on a lower product may be only metastable too. Members can also differ in their cell, as each one's coverage shows, and unlike surfaces in their slab's thickness and in how fully they're ended. The methods beyond DFT are single points on r²SCAN+rVV10's structures. The RPA takes the whole slab and PBEsol's orbitals, and rSE adds renormalised single excitations. A CCSD(T)-corrected value is RPA+rSE's on the slab, or failing that r²SCAN+rVV10's, plus CCSD(T)'s difference from it on a capped cluster."], "members": [{"member": "O", "note": "0.8 per nm²; O bonded to the surface's C at 1.45 Å; in r²SCAN+rVV10 its class is unchecked against measurements; in RPA its class is unchecked against measurements; a value beyond DFT has a doubt", "RPA": -1.27, "r²SCAN+rVV10": -1.77, "rev-vdW-DF2": -2.14, "RPBE-D3": -1.78}, {"member": "F", "note": "0.8 per nm²; F bonded to the surface's C at 1.52 Å; in r²SCAN+rVV10 its class is unchecked against measurements; in RPA its class is unchecked against measurements; a value beyond DFT has a doubt", "RPA": -1.0, "r²SCAN+rVV10": -1.52, "rev-vdW-DF2": -1.88, "RPBE-D3": -1.53}], "agreement": {"margin": 0.05, "all methods": {"on_each_member's_sign": {"agree": 2, "disagree": 0}, "on_each_pair's_order": {"agree": 1, "disagree": 0}}, "r²SCAN+rVV10 against RPA": {"on_each_member's_sign": {"agree": 2, "disagree": 0}, "on_each_pair's_order": {"agree": 1, "disagree": 0}, "mean_difference": -0.51, "mean_absolute_difference_as_percent_of_the_mean_size": 44.9, "mean_absolute_difference_in_changes_between_members_as_percent_of_their_mean_size": 7.4}, "rev-vdW-DF2 against RPA": {"on_each_member's_sign": {"agree": 2, "disagree": 0}, "on_each_pair's_order": {"agree": 1, "disagree": 0}, "mean_difference": -0.875, "mean_absolute_difference_as_percent_of_the_mean_size": 77.1, "mean_absolute_difference_in_changes_between_members_as_percent_of_their_mean_size": 3.7}, "RPBE-D3 against RPA": {"on_each_member's_sign": {"agree": 2, "disagree": 0}, "on_each_pair's_order": {"agree": 1, "disagree": 0}, "mean_difference": -0.52, "mean_absolute_difference_as_percent_of_the_mean_size": 45.8, "mean_absolute_difference_in_changes_between_members_as_percent_of_their_mean_size": 7.4}}}]}